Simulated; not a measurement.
{"material": "I-42d MgGeP₂(110) on P2₁/c Sr₂B₂O₅(001)", "family": "junctions of semiconductors and insulators", "design": {"substrate": "Sr2B2O5", "film": "MgGeP2", "fit": 1}, "method": "One abrupt interface between two stoichiometric slabs in vacuum, at 0 K, with the film strained to the substrate. Indices are on the axes of each space group's standard setting. Each crystal was relaxed beforehand in r²SCAN+rVV10 in VASP. The learned potential PET-MAD ranked its faces and endings, and with D3 chose the arrangement, and but for magnetic metals and some other magnets set the film's thinning and inner displacements and each slab's far face, which DFT holds as they are. r²SCAN+rVV10 in our DFT code (PAW, 480 eV, dipole correction) relaxed up to 6 Å on each side of the interface, and the same atoms of each slab alone, for up to three pairs of endings. The values are those of the pair with the highest work of separation less the cost of its two cuts, which is the potential's less what the bare slabs gain in DFT. Band edges are those of the unstrained bulk crystals in HSE06, plus any spin–orbit shift from r²SCAN in VASP, lined up by the atoms' potentials in each slab's middle, and followed to the interface along any field there.", "check_against_measurements": {"summary": "The valence offsets were compared with published measurements on 103 pairs, whatever face was measured, and the conduction offsets on 40, many of them derived from measured gaps. They were 0.91 and 0.93 eV off (root mean square). Half of the valence offsets were within 0.38 eV, but 19 missed by over 1 eV, and the worst by 3.9 eV. Sorted afterwards, those with a face that is said to be made neutral by a partly filled plane, or with a warning of a field, did no better than predicting no change, and those with a gap of over 6 eV were about 1.2 eV off. The work and the dipole are unchecked. About a fifth of the library was added after this comparison: most of its magnets, ordered alloys and semimetals, every crystal of over 24 atoms, and those with Pr, Nd or a noble gas.", "properties": {"valence offset": {"bar": "missed, with a mean error in a change of 0.92 eV, against a bar of 0.35 and 1.76 for predicting no change", "least_change_taken_as_resolved": "0.95 eV"}, "conduction offset": {"bar": "missed, with a mean error in a change of 0.70 eV, against a bar of 0.35 and 1.42 for predicting no change", "least_change_taken_as_resolved": "0.95 eV"}}}, "known_limit": "Our DFT code often warns that a k-mesh, which is shifted off Γ, lacks the crystal's symmetry. For 107 bulk crystals with that warning, the HSE06 gaps were within 0.1 eV of VASP's. Its effect on the slabs is untested.", "warnings": ["Only those faces of Sr₂B₂O₅ that have small cells were tried, so it may have one of lower energy.", "Nothing tests how far the two crystals would react in time, or whether this interface could be grown. Other faces, endings or oxygen contents can give very different values."], "substrate": {"formula": "Sr2B2O5", "space_group": "P2_1/c", "lattice_lengths_A": [7.723, 5.335, 11.824], "face": "(001)", "cells_in_the_ending": 1, "outer_planes_before_relaxing": "SrO₂, SrO at 0.4 Å, B₂O at 1.0 Å, O₂ at 2.0 Å", "on_the_relaxed_bare_face": "each element's outermost atom lies at a depth of 0.0 Å for O, 0.3 Å for Sr and 0.9 Å for B", "hse06_gap_eV": 6.17, "r2scan_rvv10_gap_without_spin_orbit_coupling_eV": 4.93, "spin_orbit_coupling_included": true, "bare_ionisation_energy_eV": 6.19, "bare_electron_affinity_eV": 0.02}, "film": {"formula": "MgGeP2", "space_group": "I-42d", "lattice_lengths_A": [5.746, 5.746, 10.588], "face": "(110)", "cells_in_the_ending": 1, "outer_planes_before_relaxing": "MgGeP₂, MgGeP₂ at 2.2 Å", "on_the_relaxed_bare_face": "each element's outermost atom lies at a depth of 0.0 Å for P, 0.7 Å for Mg and 0.8 Å for Ge", "note": "The lattice lengths are the unstrained crystal's, and the bare levels the strained film's.", "hse06_gap_eV": 2.09, "r2scan_rvv10_gap_without_spin_orbit_coupling_eV": 1.67, "spin_orbit_coupling_included": true, "bare_ionisation_energy_eV": 5.67, "bare_electron_affinity_eV": 3.58}, "fit": "2 cells of MgGeP₂(110) on 2 of Sr₂B₂O₅(001), with [1-10] along [100], in 82.4 Å² and 216 atoms; the film is strained by +0.8% and −5.0% in the plane and +1.3% along its normal", "values": {"valence_offset_eV": 3.57, "conduction_offset_eV": -0.51, "work_of_separation_J_per_m2": 1.17, "shortest_distance_across_A": 1.99, "interface_dipole_eV": 3.06, "alignment": "straddling (type I), with the lower conduction edge in MgGeP₂ and the higher valence edge in MgGeP₂"}, "standard_errors": {}, "definitions": {"valence_offset_eV": "The film's valence edge less the substrate's.", "conduction_offset_eV": "The film's conduction edge less the substrate's.", "work_of_separation_J_per_m2": "The energy to part the interface into two relaxed slabs, with the film still strained.", "shortest_distance_across_A": "The shortest distance between an atom of the substrate and one of the film.", "interface_dipole_eV": "How far joining raises the film's levels against the substrate's, from where a common vacuum level puts them."}, "search": ["the learned potential PET-MAD, with D3's dispersion, relaxed 32 placings, and has a work of separation of 1.25 J/m² for this one", "Sr₂B₂O₅ ends, before relaxing and in one cell of its face, in SrO₂, SrO at 0.4 Å, B₂O at 1.0 Å, O₂ at 2.0 Å", "MgGeP₂ ends, before relaxing and in one cell of its face, in MgGeP₂, MgGeP₂ at 2.2 Å"], "other_endings": [], "bonding": "shortest distance across 1.99 Å (Ge–O, the film's atom first); contacts within 1.17 times their covalent radii and 0.7 Å of both atoms' shortest: Ge–O 2.4 per nm² at 1.99–2.01 Å, Mg–O 2.4 per nm² at 2.00–2.07 Å, P–Sr 4.9 per nm² at 2.88–2.99 Å", "structure": {"cell_A": [[0.0, 7.723, 0.0], [-10.671, 0.0, 0.0], [0.0, 0.0, 53.76]], "symbols": "O Sr O O Sr B B O O O O B B Sr O O Sr O O Sr O O Sr B B O O O O B B Sr O O Sr O O Sr O O Sr B B O O O O B B Sr O O Sr O O Sr O O Sr B B O O O O B B Sr O O Sr O O Sr O O Sr B B O O O O B B Sr O O Sr O O Sr O O Sr B B O O O O B B Sr O O Sr O O Sr O O Sr B B O O O O B B Sr O O Sr O O Sr O O Sr B B O O O O B B Sr O O Sr O P Mg Ge P P Mg Ge P P Mg Ge P P Mg Ge P P Mg Ge P P Mg Ge P P Mg Ge P P Mg Ge P P Mg Ge P P Mg Ge P P Mg Ge P P Mg Ge P P Mg Ge P P Mg Ge P P Mg Ge P P Mg Ge P P Mg Ge P P Mg Ge P", "substrate_atoms": 144, "positions_from_the_learned_potential_A": [[-0.68, 6.99, 6.62], [-2.24, 1.36, 6.88], [-0.9, 3.32, 7.08], [-3.83, 3.15, 6.9], [-2.42, 5.23, 7.14], [-4.98, 3.57, 7.47], [-5.2, 7.44, 7.59], [-3.84, 7.33, 7.71], [-0.61, 0.46, 8.6], [-4.73, 4.43, 8.62], [-1.56, 5.24, 9.45], [-0.2, 5.14, 9.57], [-0.39, 1.27, 9.74], [-2.93, 7.31, 10.17], [-1.54, 1.73, 10.3], [-4.52, 1.46, 10.31], [-3.14, 3.53, 10.51], [-4.8, 5.65, 10.6], [-2.16, 7.28, 12.52], [-0.48, 1.72, 12.61], [-1.85, 3.8, 12.77], [-4.2, 3.5, 12.85], [-0.24, 5.65, 12.95], [-3.04, 3.96, 13.39], [-2.92, 0.1, 13.52], [-4.26, 0.01, 13.66], [-2.12, 0.87, 14.44], [-3.22, 4.72, 14.57], [-1.07, 5.58, 15.36], [-2.42, 5.49, 15.49], [-2.3, 1.63, 15.63], [-5.09, 7.67, 16.06], [-1.13, 2.08, 16.17], [-3.49, 1.79, 16.24], [-4.85, 3.87, 16.4], [-3.18, 6.03, 16.49], [-0.51, 7.64, 18.42], [-2.19, 2.08, 18.52], [-0.82, 4.15, 18.67], [-3.8, 3.86, 18.75], [-2.43, 6.0, 18.85], [-4.96, 4.31, 19.29], [-5.09, 0.46, 19.42], [-3.74, 0.37, 19.56], [-0.55, 1.22, 20.34], [-4.78, 5.08, 20.47], [-1.6, 5.93, 21.26], [-0.25, 5.84, 21.4], [-0.37, 1.99, 21.53], [-2.91, 0.3, 21.96], [-1.54, 2.44, 22.07], [-4.52, 2.15, 22.14], [-3.15, 4.23, 22.3], [-4.83, 6.38, 22.39], [-2.02, 0.51, 24.47], [-0.44, 2.43, 24.44], [-1.83, 4.5, 24.46], [-4.18, 4.26, 24.75], [-0.34, 6.42, 24.65], [-2.96, 4.66, 25.17], [-3.05, 0.86, 25.26], [-4.34, 0.47, 25.1], [-2.92, 1.75, 26.38], [-2.96, 5.36, 26.41], [-0.85, 6.32, 27.12], [-2.16, 6.1, 27.34], [-2.05, 2.14, 27.41], [-4.73, 0.43, 27.67], [-0.74, 2.31, 27.18], [-2.77, 2.36, 28.59], [-4.55, 4.24, 27.94], [-2.93, 6.53, 28.39], [-6.02, 6.99, 6.62], [-7.57, 1.36, 6.88], [-6.23, 3.32, 7.08], [-9.16, 3.15, 6.9], [-7.76, 5.23, 7.14], [-10.31, 3.57, 7.47], [-10.53, 7.44, 7.59], [-9.18, 7.33, 7.71], [-5.95, 0.46, 8.6], [-10.07, 4.43, 8.62], [-6.89, 5.24, 9.45], [-5.54, 5.14, 9.57], [-5.73, 1.27, 9.74], [-8.26, 7.31, 10.17], [-6.88, 1.73, 10.3], [-9.85, 1.46, 10.31], [-8.48, 3.53, 10.51], [-10.13, 5.65, 10.6], [-7.5, 7.28, 12.52], [-5.82, 1.72, 12.61], [-7.18, 3.8, 12.77], [-9.54, 3.5, 12.85], [-5.58, 5.65, 12.95], [-8.37, 3.96, 13.39], [-8.25, 0.1, 13.52], [-9.6, 0.01, 13.66], [-7.45, 0.87, 14.44], [-8.56, 4.72, 14.57], [-6.41, 5.58, 15.36], [-7.76, 5.49, 15.49], [-7.63, 1.63, 15.63], [-10.43, 7.67, 16.06], [-6.47, 2.08, 16.17], [-8.82, 1.79, 16.24], [-10.19, 3.87, 16.4], [-8.51, 6.03, 16.49], [-5.84, 7.64, 18.42], [-7.52, 2.08, 18.52], [-6.15, 4.15, 18.67], [-9.13, 3.86, 18.75], [-7.76, 6.0, 18.85], [-10.3, 4.31, 19.29], [-10.42, 0.46, 19.42], [-9.08, 0.37, 19.56], [-5.89, 1.22, 20.34], [-10.12, 5.08, 20.47], [-6.93, 5.93, 21.26], [-5.58, 5.84, 21.4], [-5.71, 1.99, 21.53], [-8.24, 0.3, 21.96], [-6.87, 2.44, 22.07], [-9.85, 2.15, 22.14], [-8.48, 4.23, 22.3], [-10.16, 6.38, 22.39], [-7.38, 0.38, 24.32], [-5.79, 2.41, 24.42], [-7.27, 4.44, 24.5], [-9.59, 4.29, 24.98], [-5.69, 6.28, 24.66], [-8.34, 4.73, 25.26], [-8.23, 0.62, 25.34], [-9.58, 0.61, 25.29], [-7.66, 0.89, 26.64], [-8.28, 5.6, 26.39], [-6.08, 6.06, 27.24], [-7.4, 5.96, 27.45], [-7.33, 2.09, 27.35], [-9.86, 0.42, 27.83], [-6.12, 2.61, 27.09], [-8.29, 2.56, 28.22], [-10.04, 4.29, 27.68], [-8.14, 6.17, 28.61], [-0.71, 0.65, 47.14], [-7.34, 2.53, 46.45], [-1.74, 2.37, 46.3], [-0.6, 4.31, 46.74], [-3.48, 2.49, 44.82], [-4.99, 4.46, 44.79], [-4.84, 0.63, 44.7], [-8.87, 2.6, 44.49], [-0.81, 4.56, 42.76], [-2.26, 2.55, 42.59], [-7.54, 2.52, 42.59], [-0.83, 0.51, 42.51], [-8.84, 2.44, 40.68], [-4.94, 0.6, 40.55], [-4.88, 4.47, 40.55], [-3.51, 2.63, 40.42], [-0.84, 0.69, 38.63], [-7.61, 2.53, 38.49], [-2.22, 2.54, 38.49], [-0.84, 4.37, 38.36], [-3.51, 2.44, 36.57], [-4.94, 4.46, 36.43], [-4.88, 0.61, 36.43], [-8.85, 2.63, 36.3], [-0.89, 4.55, 34.55], [-2.3, 2.5, 34.32], [-7.55, 2.55, 34.36], [-0.82, 0.5, 34.26], [-8.87, 2.49, 32.47], [-5.03, 0.62, 32.32], [-4.83, 4.44, 32.33], [-3.5, 2.57, 32.08], [-0.69, 0.72, 30.41], [-2.23, 6.47, 30.25], [-1.93, 2.64, 30.35], [-0.77, 4.5, 30.19], [-6.04, 4.51, 47.14], [-2.0, 6.39, 46.45], [-7.08, 6.23, 46.3], [-5.94, 0.45, 46.74], [-8.82, 6.35, 44.82], [-10.32, 0.6, 44.79], [-10.18, 4.49, 44.7], [-3.53, 6.46, 44.49], [-6.15, 0.7, 42.76], [-7.6, 6.41, 42.59], [-2.2, 6.38, 42.59], [-6.16, 4.37, 42.51], [-3.51, 6.3, 40.68], [-10.28, 4.46, 40.55], [-10.22, 0.61, 40.55], [-8.85, 6.49, 40.42], [-6.18, 4.56, 38.63], [-2.27, 6.39, 38.49], [-7.55, 6.4, 38.49], [-6.18, 0.51, 38.36], [-8.84, 6.3, 36.57], [-10.28, 0.6, 36.43], [-10.22, 4.47, 36.43], [-3.51, 6.49, 36.3], [-6.21, 0.69, 34.54], [-7.61, 6.36, 34.33], [-2.23, 6.41, 34.36], [-6.14, 4.36, 34.26], [-3.54, 6.35, 32.45], [-10.34, 4.48, 32.37], [-10.15, 0.59, 32.36], [-8.83, 6.44, 32.12], [-6.11, 4.55, 30.44], [-7.69, 2.59, 30.18], [-7.31, 6.49, 30.35], [-6.18, 0.66, 30.16]], "relaxed_positions_A": [[-0.68, 6.99, 6.62], [-2.24, 1.36, 6.88], [-0.9, 3.32, 7.08], [-3.83, 3.15, 6.9], [-2.42, 5.23, 7.14], [-4.98, 3.57, 7.47], [-5.2, 7.44, 7.59], [-3.84, 7.33, 7.71], [-0.61, 0.46, 8.6], [-4.73, 4.43, 8.62], [-1.56, 5.24, 9.45], [-0.2, 5.14, 9.57], [-0.39, 1.27, 9.74], [-2.93, 7.31, 10.17], [-1.54, 1.73, 10.3], [-4.52, 1.46, 10.31], [-3.14, 3.53, 10.51], [-4.8, 5.65, 10.6], [-2.16, 7.28, 12.52], [-0.48, 1.72, 12.61], [-1.85, 3.8, 12.77], [-4.2, 3.5, 12.85], [-0.24, 5.65, 12.95], [-3.04, 3.96, 13.39], [-2.92, 0.1, 13.52], [-4.26, 0.01, 13.66], [-2.12, 0.87, 14.44], [-3.22, 4.72, 14.57], [-1.07, 5.58, 15.36], [-2.42, 5.49, 15.49], [-2.3, 1.63, 15.63], [-5.09, 7.67, 16.06], [-1.13, 2.08, 16.17], [-3.49, 1.79, 16.24], [-4.85, 3.87, 16.4], [-3.18, 6.03, 16.49], [-0.51, 7.64, 18.42], [-2.19, 2.08, 18.52], [-0.82, 4.15, 18.67], [-3.8, 3.86, 18.75], [-2.43, 6.0, 18.85], [-4.96, 4.31, 19.29], [-5.09, 0.46, 19.42], [-3.74, 0.37, 19.56], [-0.55, 1.22, 20.34], [-4.78, 5.08, 20.47], [-1.6, 5.93, 21.26], [-0.25, 5.84, 21.4], [-0.37, 1.99, 21.53], [-2.91, 0.3, 21.96], [-1.54, 2.44, 22.07], [-4.52, 2.15, 22.14], [-3.15, 4.23, 22.3], [-4.83, 6.38, 22.39], [-2.01, 0.48, 24.42], [-0.45, 2.43, 24.48], [-1.82, 4.51, 24.43], [-4.16, 4.25, 24.72], [-0.31, 6.41, 24.68], [-2.95, 4.68, 25.15], [-3.03, 0.85, 25.21], [-4.32, 0.46, 25.07], [-2.88, 1.76, 26.31], [-2.95, 5.39, 26.38], [-0.82, 6.31, 27.11], [-2.14, 6.11, 27.33], [-2.03, 2.14, 27.38], [-4.67, 0.45, 27.68], [-0.72, 2.33, 27.16], [-2.78, 2.34, 28.54], [-4.51, 4.26, 27.97], [-2.91, 6.53, 28.37], [-6.02, 6.99, 6.62], [-7.57, 1.36, 6.88], [-6.23, 3.32, 7.08], [-9.16, 3.15, 6.9], [-7.76, 5.23, 7.14], [-10.31, 3.57, 7.47], [-10.53, 7.44, 7.59], [-9.18, 7.33, 7.71], [-5.95, 0.46, 8.6], [-10.07, 4.43, 8.62], [-6.89, 5.24, 9.45], [-5.54, 5.14, 9.57], [-5.73, 1.27, 9.74], [-8.26, 7.31, 10.17], [-6.88, 1.73, 10.3], [-9.85, 1.46, 10.31], [-8.48, 3.53, 10.51], [-10.13, 5.65, 10.6], [-7.5, 7.28, 12.52], [-5.82, 1.72, 12.61], [-7.18, 3.8, 12.77], [-9.54, 3.5, 12.85], [-5.58, 5.65, 12.95], [-8.37, 3.96, 13.39], [-8.25, 0.1, 13.52], [-9.6, 0.01, 13.66], [-7.45, 0.87, 14.44], [-8.56, 4.72, 14.57], [-6.41, 5.58, 15.36], [-7.76, 5.49, 15.49], [-7.63, 1.63, 15.63], [-10.43, 7.67, 16.06], [-6.47, 2.08, 16.17], [-8.82, 1.79, 16.24], [-10.19, 3.87, 16.4], [-8.51, 6.03, 16.49], [-5.84, 7.64, 18.42], [-7.52, 2.08, 18.52], [-6.15, 4.15, 18.67], [-9.13, 3.86, 18.75], [-7.76, 6.0, 18.85], [-10.3, 4.31, 19.29], [-10.42, 0.46, 19.42], [-9.08, 0.37, 19.56], [-5.89, 1.22, 20.34], [-10.12, 5.08, 20.47], [-6.93, 5.93, 21.26], [-5.58, 5.84, 21.4], [-5.71, 1.99, 21.53], [-8.24, 0.3, 21.96], [-6.87, 2.44, 22.07], [-9.85, 2.15, 22.14], [-8.48, 4.23, 22.3], [-10.16, 6.38, 22.39], [-7.38, 0.35, 24.29], [-5.78, 2.4, 24.46], [-7.25, 4.42, 24.47], [-9.57, 4.28, 24.95], [-5.68, 6.27, 24.69], [-8.32, 4.73, 25.23], [-8.22, 0.62, 25.31], [-9.57, 0.63, 25.26], [-7.62, 0.92, 26.59], [-8.26, 5.62, 26.34], [-6.07, 6.07, 27.24], [-7.39, 5.97, 27.43], [-7.3, 2.11, 27.34], [-9.83, 0.42, 27.83], [-6.08, 2.62, 27.09], [-8.27, 2.56, 28.2], [-9.99, 4.29, 27.7], [-8.15, 6.16, 28.57], [-0.74, 0.65, 47.14], [-7.36, 2.53, 46.45], [-1.77, 2.37, 46.31], [-0.63, 4.31, 46.75], [-3.51, 2.49, 44.82], [-5.02, 4.46, 44.79], [-4.87, 0.63, 44.7], [-8.9, 2.6, 44.49], [-0.84, 4.56, 42.76], [-2.29, 2.55, 42.6], [-7.56, 2.52, 42.6], [-0.85, 0.51, 42.51], [-8.87, 2.44, 40.69], [-4.97, 0.6, 40.56], [-4.91, 4.47, 40.55], [-3.54, 2.63, 40.42], [-0.87, 0.69, 38.63], [-7.63, 2.53, 38.5], [-2.24, 2.53, 38.5], [-0.87, 4.37, 38.36], [-3.54, 2.44, 36.57], [-4.97, 4.46, 36.44], [-4.91, 0.61, 36.44], [-8.87, 2.63, 36.3], [-0.91, 4.54, 34.54], [-2.34, 2.51, 34.33], [-7.58, 2.55, 34.37], [-0.85, 0.51, 34.25], [-8.88, 2.48, 32.45], [-5.06, 0.61, 32.32], [-4.86, 4.44, 32.34], [-3.53, 2.56, 32.07], [-0.69, 0.72, 30.38], [-2.26, 6.48, 30.26], [-1.95, 2.63, 30.35], [-0.79, 4.5, 30.16], [-6.07, 4.51, 47.14], [-2.03, 6.39, 46.45], [-7.11, 6.23, 46.31], [-5.97, 0.45, 46.75], [-8.84, 6.35, 44.82], [-10.35, 0.6, 44.79], [-10.2, 4.49, 44.7], [-3.56, 6.46, 44.49], [-6.17, 0.69, 42.76], [-7.62, 6.41, 42.6], [-2.23, 6.38, 42.6], [-6.19, 4.37, 42.51], [-3.54, 6.3, 40.69], [-10.3, 4.46, 40.56], [-10.25, 0.61, 40.55], [-8.87, 6.49, 40.42], [-6.21, 4.56, 38.63], [-2.3, 6.39, 38.5], [-7.58, 6.4, 38.5], [-6.2, 0.51, 38.36], [-8.87, 6.3, 36.57], [-10.3, 0.6, 36.44], [-10.25, 4.47, 36.44], [-3.54, 6.49, 36.3], [-6.23, 0.69, 34.53], [-7.65, 6.37, 34.34], [-2.25, 6.41, 34.37], [-6.17, 4.37, 34.26], [-3.56, 6.34, 32.44], [-10.37, 4.47, 32.36], [-10.18, 0.6, 32.36], [-8.87, 6.43, 32.1], [-6.12, 4.54, 30.42], [-7.7, 2.58, 30.19], [-7.33, 6.49, 30.36], [-6.18, 0.64, 30.13]], "largest_force_eV_per_A": 0.048}, "run_times": ["structure search with the learned potential PET-MAD and D3 (216 atoms): 945 s on 16 vCPUs (AMD EPYC).", "r²SCAN+rVV10 potentials and edges of a bulk crystal in our DFT code, 2 runs (8 to 36 atoms): 5 to 8 s each on 16 vCPUs (AMD EPYC).", "HSE06 band edges of a bulk crystal in our DFT code (36 atoms): 28 s on 60 vCPUs (AMD EPYC).", "HSE06 band edges of a bulk crystal in our DFT code (8 atoms): 10 s on 16 vCPUs (AMD EPYC).", "r²SCAN+rVV10 relaxation of a slab in our DFT code, 3 runs (72 to 216 atoms): 81 to 1,068 s each on 16 vCPUs (Intel Xeon).", "r²SCAN+rVV10 single point of a slab in our DFT code, 3 runs (72 to 216 atoms): 37 to 238 s each on 16 vCPUs (AMD EPYC)."]}